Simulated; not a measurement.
{"series": "Ordered monolayers: R = phenyl; bare Ti(0001); 3.85 molecules per nm²", "what_changes": "the head", "about": "These values are gathered from the members' own records, and the series may have further members that aren't given here. A pair of members is compared in the methods that have both. The methods disagree on it if two put it in opposite orders, each by more than any stated margin, and it's otherwise too close to tell if one is within that margin. Signs are counted likewise. A percentage is null where the mean size is within the margin. Agreement between methods doesn't show that they're right.", "quantities": [{"quantity": "the energy of the equation, per molecule, in eV", "methods_and_checks": ["Plane-wave PAW DFT in VASP 6.6.1, at 0 K with no vibrations. rev-vdW-DF2 relaxed the structures, and r²SCAN+rVV10, optB88-vdW and BEEF-vdW are single points on those. These calculations missed our marks against measured monolayers, as their changes of work function are off by 69 to 87%, mostly too negative, and their energies are unchecked. A second, harder search of 55 random layers found a packing over 0.1 eV lower for 3 of them, by up to 0.3 eV (16%). It moved their changes of work function, which depend strongly on the packing, by about 0.14 eV (12%) on average, and by up to 1.6 eV."], "members": [{"member": "R–COOH → RCOO* + ½ H₂", "note": "A carboxylate has bent over, and binds through its carbon too, with two single C–O bonds. Its dipole is unlike the upright form's. A run with spin in rev-vdW-DF2, on the relaxations' k-points, kept 4.3 μB a cell, which the values leave out.", "rev-vdW-DF2": -5.12, "r²SCAN+rVV10": -5.61, "optB88-vdW": -5.34, "BEEF-vdW": -4.5}, {"member": "R–NH₂ → RNH₂*", "note": "This layer is overcrowded: in rev-vdW-DF2 that of 3.37 per nm², at -3.16 eV a molecule, is lower even per area. Not every molecule has a bond to the face, going by distances. A ring has leant over, and binds the metal through its own carbons, so its values are unlike an upright layer's, which in BEEF-vdW is often the lower. A run with spin in rev-vdW-DF2, on the relaxations' k-points, kept 3.9 μB a cell, which the values leave out.", "rev-vdW-DF2": -2.38, "r²SCAN+rVV10": -2.78, "optB88-vdW": -2.35, "BEEF-vdW": -1.7}, {"member": "R–SH → RS* + ½ H₂", "note": "A ring has leant over, and binds the metal through its own carbons, so its values are unlike an upright layer's, which in BEEF-vdW is often the lower. Another packing fell 0.27 eV a molecule lower in rev-vdW-DF2, as its S–C bond parted, so this layer may not last. A run with spin in rev-vdW-DF2, on the relaxations' k-points, kept 4.0 μB a cell, which the values leave out.", "rev-vdW-DF2": -4.16, "r²SCAN+rVV10": -4.64, "optB88-vdW": -4.06, "BEEF-vdW": -3.31}], "agreement": {"margin": 0.1, "all methods": {"on_each_member's_sign": {"agree": 3, "disagree": 0}, "on_each_pair's_order": {"agree": 3, "disagree": 0}}, "r²SCAN+rVV10 against rev-vdW-DF2": {"on_each_member's_sign": {"agree": 3, "disagree": 0}, "on_each_pair's_order": {"agree": 3, "disagree": 0}, "mean_difference": -0.457, "mean_absolute_difference_as_percent_of_the_mean_size": 11.7, "mean_absolute_difference_in_changes_between_members_as_percent_of_their_mean_size": 3.3}, "optB88-vdW against rev-vdW-DF2": {"on_each_member's_sign": {"agree": 3, "disagree": 0}, "on_each_pair's_order": {"agree": 3, "disagree": 0}, "mean_difference": -0.03, "mean_absolute_difference_as_percent_of_the_mean_size": 3.0, "mean_absolute_difference_in_changes_between_members_as_percent_of_their_mean_size": 11.7}, "BEEF-vdW against rev-vdW-DF2": {"on_each_member's_sign": {"agree": 3, "disagree": 0}, "on_each_pair's_order": {"agree": 3, "disagree": 0}, "mean_difference": 0.717, "mean_absolute_difference_as_percent_of_the_mean_size": 18.4, "mean_absolute_difference_in_changes_between_members_as_percent_of_their_mean_size": 8.4}}}, {"quantity": "the change of work function, in eV", "methods_and_checks": ["Plane-wave PAW DFT in VASP 6.6.1, at 0 K with no vibrations. rev-vdW-DF2 relaxed the structures, and r²SCAN+rVV10, optB88-vdW and BEEF-vdW are single points on those. These calculations missed our marks against measured monolayers, as their changes of work function are off by 69 to 87%, mostly too negative, and their energies are unchecked. A second, harder search of 55 random layers found a packing over 0.1 eV lower for 3 of them, by up to 0.3 eV (16%). It moved their changes of work function, which depend strongly on the packing, by about 0.14 eV (12%) on average, and by up to 1.6 eV."], "members": [{"member": "R–COOH → RCOO* + ½ H₂", "note": "A carboxylate has bent over, and binds through its carbon too, with two single C–O bonds. Its dipole is unlike the upright form's. A run with spin in rev-vdW-DF2, on the relaxations' k-points, kept 4.3 μB a cell, which the values leave out.", "rev-vdW-DF2": -1.39, "r²SCAN+rVV10": -1.64, "optB88-vdW": -1.33, "BEEF-vdW": -1.24}, {"member": "R–NH₂ → RNH₂*", "note": "This layer is overcrowded: in rev-vdW-DF2 that of 3.37 per nm², at -3.16 eV a molecule, is lower even per area. Not every molecule has a bond to the face, going by distances. A ring has leant over, and binds the metal through its own carbons, so its values are unlike an upright layer's, which in BEEF-vdW is often the lower. A run with spin in rev-vdW-DF2, on the relaxations' k-points, kept 3.9 μB a cell, which the values leave out.", "rev-vdW-DF2": -1.96, "r²SCAN+rVV10": -2.25, "optB88-vdW": -1.94, "BEEF-vdW": -1.83}, {"member": "R–SH → RS* + ½ H₂", "note": "A ring has leant over, and binds the metal through its own carbons, so its values are unlike an upright layer's, which in BEEF-vdW is often the lower. Another packing fell 0.27 eV a molecule lower in rev-vdW-DF2, as its S–C bond parted, so this layer may not last. A run with spin in rev-vdW-DF2, on the relaxations' k-points, kept 4.0 μB a cell, which the values leave out.", "rev-vdW-DF2": -1.46, "r²SCAN+rVV10": -1.71, "optB88-vdW": -1.41, "BEEF-vdW": -1.28}], "agreement": {"margin": 0.3, "all methods": {"on_each_member's_sign": {"agree": 3, "disagree": 0}, "on_each_pair's_order": {"agree": 2, "disagree": 0, "too_close_to_tell": 1}}, "r²SCAN+rVV10 against rev-vdW-DF2": {"on_each_member's_sign": {"agree": 3, "disagree": 0}, "on_each_pair's_order": {"agree": 2, "disagree": 0, "too_close_to_tell": 1}, "mean_difference": -0.263, "mean_absolute_difference_as_percent_of_the_mean_size": 16.4, "mean_absolute_difference_in_changes_between_members_as_percent_of_their_mean_size": 7.0}, "optB88-vdW against rev-vdW-DF2": {"on_each_member's_sign": {"agree": 3, "disagree": 0}, "on_each_pair's_order": {"agree": 2, "disagree": 0, "too_close_to_tell": 1}, "mean_difference": 0.0433, "mean_absolute_difference_as_percent_of_the_mean_size": 2.7, "mean_absolute_difference_in_changes_between_members_as_percent_of_their_mean_size": 7.0}, "BEEF-vdW against rev-vdW-DF2": {"on_each_member's_sign": {"agree": 3, "disagree": 0}, "on_each_pair's_order": {"agree": 2, "disagree": 0, "too_close_to_tell": 1}, "mean_difference": 0.153, "mean_absolute_difference_as_percent_of_the_mean_size": 9.6, "mean_absolute_difference_in_changes_between_members_as_percent_of_their_mean_size": 8.8}}}]}